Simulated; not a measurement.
{"material": "Fm-3m LaMg₃(100) on Pa-3 PtP₂(100)", "family": "metals on semiconductors and insulators", "design": {"substrate": "PtP2", "film": "LaMg3", "fit": 1}, "method": "One abrupt interface between two stoichiometric slabs in vacuum, at 0 K, with the film strained to the substrate. Indices are on the axes of each space group's standard setting. Each crystal was relaxed beforehand in r²SCAN+rVV10 in VASP. The learned potential PET-MAD ranked its faces and endings, and with D3 chose the arrangement, and but for magnetic metals and some other magnets set the film's thinning and inner displacements and each slab's far face, which DFT holds as they are. r²SCAN+rVV10 in our DFT code (PAW, 480 eV, dipole correction) relaxed up to 6 Å on each side of the interface, and the same atoms of each slab alone, for up to three pairs of endings. The values are those of the pair with the highest work of separation less the cost of its two cuts, which is the potential's less what the bare slabs gain in DFT. Band edges are those of the unstrained bulk crystals in HSE06, plus any spin–orbit shift from r²SCAN in VASP, lined up by the atoms' potentials in each slab's middle, and followed to the interface along any field there.", "check_against_measurements": {"summary": "The barriers were compared with published measurements on 249 pairs, whatever face was measured and with a pair's two barriers related by its measured gap, and were 0.45 eV off for electrons and 0.53 for holes (root mean square), with the largest misses on wide gaps. Their differences between two substrates under one metal beat predicting none, though for electrons only narrowly without the gaps of over 5 eV, but those between two metals on one substrate didn't: they were 0.44 eV off against 0.38, though 70% of those measured at 0.2 eV or more had the right sign. The works were compared with those of 62 pairs, mostly from liquid drops on ceramics or glass and then raised by 28% (the median by which the solid metals' calculated surface energies exceed their liquids' measured surface tensions), and were 0.76 J/m² too high on average, most of all on nitrides, SiC and diamond, and their differences were worse than predicting none (1.04 against 0.54 J/m²). The dipole is unchecked. Where two metals' barriers were calculated to differ by 0.65 eV or more, the measured difference was typically a third of that, so a ranking of metals is the calculation's, and may not hold in real contacts. The 25 electron barriers that were calculated at 0.6 eV or less, with 1.5 eV or more for holes, were 0.5 eV too low on average. About a fifth of the library was added after this comparison: most of its magnets, ordered alloys and semimetals, every crystal of over 24 atoms, and those with Pr, Nd or a noble gas. Eleven electron barriers with those metals, seven of them Cr's, were then 0.77 eV off, or 0.43 without Cr on BN, which was 2.2 eV too low. Three more were stopped unfinished.", "properties": {"electron barrier": {"bar": "missed, with an error in a change of substrate of 0.63 eV, against a bar of 0.40 and 1.31 for predicting no change", "least_change_taken_as_resolved": "0.65 eV"}, "hole barrier": {"bar": "missed, with an error in a change of substrate of 0.80 eV, against a bar of 0.40 and 1.71 for predicting no change", "least_change_taken_as_resolved": "0.8 eV"}}, "failed": {"a barrier's change between two metals on one substrate": "an error of 0.44 eV, against a bar of 0.40 and 0.38 for predicting no change", "work of separation": "an error in a change of 1.04 J/m², against a bar of 0.45 and 0.54 for predicting no change"}}, "known_limit": "Against measurements of liquid metals on crystals with a gap, this method's works of separation did worse than predicting no change. They are those of ideal, clean faces, and can be many times the measured ones, above all on diamond, SiC and nitrides.", "warnings": ["Nothing tests how far the two crystals would react in time, or whether this interface could be grown. Other faces, endings or oxygen contents can give very different values."], "caution": "Some of these results are doubtful; see the notes after them.", "substrate": {"formula": "PtP2", "space_group": "Pa-3", "lattice_lengths_A": [5.713, 5.713, 5.713], "face": "(100)", "cells_in_the_ending": 1, "outer_planes_before_relaxing": "P₂, Pt₂ at 0.6 Å, P₂ at 1.3 Å, P₂ at 2.9 Å", "on_the_relaxed_bare_face": "each element's outermost atom lies at a depth of 0.0 Å for P and 0.7 Å for Pt", "hse06_gap_eV": 1.76, "r2scan_rvv10_gap_without_spin_orbit_coupling_eV": 1.41, "spin_orbit_coupling_included": true, "bare_ionisation_energy_eV": 6.14, "bare_electron_affinity_eV": 4.38}, "film": {"formula": "LaMg3", "space_group": "Fm-3m", "lattice_lengths_A": [7.47, 7.47, 7.47], "face": "(100)", "cells_in_the_ending": 1, "outer_planes_before_relaxing": "LaMg, Mg₂ at 1.9 Å", "on_the_relaxed_bare_face": "each element's outermost atom lies at a depth of 0.0 Å for La and 0.3 Å for Mg", "note": "The lattice lengths are the unstrained crystal's, and the bare levels the strained film's.", "bare_work_function_eV": 3.2}, "fit": "5 cells of LaMg₃(100) on 4 of PtP₂(100), with [031] along [010], in 130.5 Å² and 272 atoms; the film is strained by −3.3% and −3.3% in the plane and +3.8% along its normal", "values": {"electron_barrier_eV": 1.16, "hole_barrier_eV": 0.6, "work_of_separation_J_per_m2": 2.57, "shortest_distance_across_A": 2.59, "interface_dipole_eV": -2.34}, "standard_errors": {}, "definitions": {"electron_barrier_eV": "The substrate's conduction edge less the Fermi level.", "hole_barrier_eV": "The Fermi level less the substrate's valence edge.", "work_of_separation_J_per_m2": "The energy to part the interface into two relaxed slabs, with the film still strained.", "shortest_distance_across_A": "The shortest distance between an atom of the substrate and one of the film.", "interface_dipole_eV": "How far joining raises the film's levels against the substrate's, from where a common vacuum level puts them."}, "search": ["the learned potential PET-MAD, with D3's dispersion, relaxed 32 placings of 2 pairs of endings, and has a work of separation of 2.81 J/m² for this one", "PtP₂ ends, before relaxing and in one cell of its face, in P₂, Pt₂ at 0.6 Å, P₂ at 1.3 Å, P₂ at 2.9 Å", "LaMg₃ ends, before relaxing and in one cell of its face, in LaMg, Mg₂ at 1.9 Å"], "other_endings": ["in the same DFT with LaMg₃ ending in Mg₂, LaMg at 1.9 Å, which ranks 0.08 J/m² behind: electron barrier 1.06 eV, hole barrier 0.70 eV, dipole −2.15 eV and work of separation 2.49 J/m², with a bare work function of 3.29 eV for LaMg₃ and Mg–P nearest across (its joined cell's furthest atom, of La, moved 2.08 Å; less sure, for states deep in a bare slab's gap and a rearranged joined cell)"], "bonding": "shortest distance across 2.59 Å (Mg–P, the film's atom first); contacts within 1.17 times their covalent radii and 0.7 Å of both atoms' shortest: Mg–P 6.1 per nm² at 2.59–2.85 Å, La–P 8.4 per nm² at 2.68–3.27 Å, Mg–Pt 2.3 per nm² at 2.74–3.15 Å, La–Pt 4.6 per nm² at 2.89–3.29 Å", "structure": {"cell_A": [[11.426, 0.0, 0.0], [0.0, 11.426, 0.0], [0.0, 0.0, 50.4]], "symbols": "P P Pt Pt P P P P Pt Pt P P P P Pt Pt P P P P Pt Pt P P P P Pt Pt P P P P Pt Pt P P P P Pt Pt P P P P Pt Pt P P P P Pt Pt P P P P Pt Pt P P P P Pt Pt P P P P Pt Pt P P P P Pt Pt P P P P Pt Pt P P P P Pt Pt P P P P Pt Pt P P P P Pt Pt P P P P Pt Pt P P P P Pt Pt P P P P Pt Pt P P P P Pt Pt P P P P Pt Pt P P P P Pt Pt P P P P Pt Pt P P P P Pt Pt P P P P Pt Pt P P P P Pt Pt P P P P Pt Pt P P P P Pt Pt P P P P Pt Pt P P P P Pt Pt P P P P Pt Pt P P Mg Mg La Mg Mg Mg La Mg Mg Mg La Mg Mg Mg La Mg Mg Mg La Mg Mg Mg La Mg Mg Mg La Mg Mg Mg La Mg Mg Mg La Mg Mg Mg La Mg Mg Mg La Mg Mg Mg La Mg Mg Mg La Mg Mg Mg La Mg Mg Mg La Mg Mg Mg La Mg Mg Mg La Mg Mg Mg La Mg Mg Mg La Mg Mg Mg La Mg", "substrate_atoms": 192, "positions_from_the_learned_potential_A": [[3.55, 3.59, 6.8], [5.02, 0.73, 6.79], [11.38, 2.86, 7.47], [2.9, 0.0, 7.48], [2.22, 2.24, 7.9], [0.63, 5.1, 7.9], [3.49, 5.07, 9.62], [5.08, 2.22, 9.62], [0.0, 11.42, 10.23], [2.85, 2.85, 10.23], [2.22, 0.64, 10.84], [0.64, 3.49, 10.84], [3.48, 3.48, 12.44], [5.08, 0.63, 12.44], [0.0, 2.86, 13.07], [2.86, 0.0, 13.07], [2.23, 2.23, 13.7], [0.63, 5.08, 13.7], [3.48, 5.08, 15.3], [5.08, 2.23, 15.3], [0.0, 0.0, 15.93], [2.86, 2.86, 15.93], [2.23, 0.63, 16.56], [0.63, 3.48, 16.56], [3.48, 3.48, 18.16], [5.08, 0.63, 18.16], [0.0, 2.86, 18.78], [2.86, 0.0, 18.78], [2.23, 2.23, 19.41], [0.63, 5.08, 19.41], [3.48, 5.08, 21.01], [5.08, 2.23, 21.01], [0.0, 0.0, 21.64], [2.86, 2.86, 21.64], [2.23, 0.63, 22.27], [0.63, 3.48, 22.27], [3.48, 3.49, 23.86], [5.08, 0.64, 23.85], [11.41, 2.86, 24.48], [2.86, 11.42, 24.47], [2.2, 2.21, 25.05], [0.63, 5.08, 25.11], [3.5, 5.07, 26.78], [5.03, 2.24, 26.75], [0.04, 0.04, 27.25], [2.83, 2.86, 27.26], [2.19, 0.68, 28.0], [0.63, 3.53, 28.01], [3.55, 9.3, 6.8], [5.02, 6.44, 6.79], [11.38, 8.57, 7.47], [2.9, 5.72, 7.48], [2.22, 7.95, 7.9], [0.63, 10.81, 7.9], [3.49, 10.79, 9.62], [5.08, 7.93, 9.62], [0.0, 5.71, 10.23], [2.85, 8.56, 10.23], [2.22, 6.35, 10.84], [0.64, 9.2, 10.84], [3.48, 9.2, 12.44], [5.08, 6.34, 12.44], [0.0, 8.57, 13.07], [2.86, 5.71, 13.07], [2.23, 7.94, 13.7], [0.63, 10.8, 13.7], [3.48, 10.8, 15.3], [5.08, 7.94, 15.3], [0.0, 5.71, 15.93], [2.86, 8.57, 15.93], [2.23, 6.34, 16.56], [0.63, 9.2, 16.56], [3.48, 9.2, 18.16], [5.08, 6.34, 18.16], [0.0, 8.57, 18.78], [2.86, 5.71, 18.78], [2.23, 7.94, 19.41], [0.63, 10.8, 19.41], [3.48, 10.8, 21.01], [5.08, 7.94, 21.01], [0.0, 5.71, 21.64], [2.86, 8.57, 21.64], [2.23, 6.34, 22.27], [0.63, 9.2, 22.27], [3.49, 9.19, 23.87], [5.08, 6.35, 23.88], [0.01, 8.56, 24.48], [2.86, 5.71, 24.49], [2.22, 7.92, 25.09], [0.64, 10.79, 25.05], [3.49, 10.81, 26.78], [5.1, 7.95, 26.85], [0.02, 5.71, 27.34], [2.85, 8.57, 27.31], [2.23, 6.36, 27.97], [0.72, 9.37, 27.91], [9.26, 3.59, 6.8], [10.73, 0.73, 6.79], [5.67, 2.86, 7.47], [8.61, 0.0, 7.48], [7.93, 2.24, 7.9], [6.35, 5.1, 7.9], [9.2, 5.07, 9.62], [10.79, 2.22, 9.62], [5.72, 11.42, 10.23], [8.56, 2.85, 10.23], [7.93, 0.64, 10.84], [6.35, 3.49, 10.84], [9.2, 3.48, 12.44], [10.8, 0.63, 12.44], [5.71, 2.86, 13.07], [8.57, 0.0, 13.07], [7.94, 2.23, 13.7], [6.34, 5.08, 13.7], [9.2, 5.08, 15.3], [10.8, 2.23, 15.3], [5.71, 0.0, 15.93], [8.57, 2.86, 15.93], [7.94, 0.63, 16.56], [6.34, 3.48, 16.56], [9.2, 3.48, 18.16], [10.8, 0.63, 18.16], [5.71, 2.86, 18.78], [8.57, 0.0, 18.78], [7.94, 2.23, 19.41], [6.34, 5.08, 19.41], [9.2, 5.08, 21.01], [10.8, 2.23, 21.01], [5.71, 0.0, 21.64], [8.57, 2.86, 21.64], [7.94, 0.63, 22.27], [6.34, 3.48, 22.27], [9.19, 3.51, 23.87], [10.8, 0.64, 23.85], [5.7, 2.87, 24.49], [8.58, 0.02, 24.48], [7.93, 2.25, 25.11], [6.34, 5.1, 25.13], [9.2, 5.12, 26.84], [10.76, 2.26, 26.79], [5.71, 0.04, 27.27], [8.52, 2.9, 27.32], [7.79, 0.74, 27.86], [6.32, 3.51, 27.96], [9.26, 9.3, 6.8], [10.73, 6.44, 6.79], [5.67, 8.57, 7.47], [8.61, 5.72, 7.48], [7.93, 7.95, 7.9], [6.35, 10.81, 7.9], [9.2, 10.79, 9.62], [10.79, 7.93, 9.62], [5.72, 5.71, 10.23], [8.56, 8.56, 10.23], [7.93, 6.35, 10.84], [6.35, 9.2, 10.84], [9.2, 9.2, 12.44], [10.8, 6.34, 12.44], [5.71, 8.57, 13.07], [8.57, 5.71, 13.07], [7.94, 7.94, 13.7], [6.34, 10.8, 13.7], [9.2, 10.8, 15.3], [10.8, 7.94, 15.3], [5.71, 5.71, 15.93], [8.57, 8.57, 15.93], [7.94, 6.34, 16.56], [6.34, 9.2, 16.56], [9.2, 9.2, 18.16], [10.8, 6.34, 18.16], [5.71, 8.57, 18.78], [8.57, 5.71, 18.78], [7.94, 7.94, 19.41], [6.34, 10.8, 19.41], [9.2, 10.8, 21.01], [10.8, 7.94, 21.01], [5.71, 5.71, 21.64], [8.57, 8.57, 21.64], [7.94, 6.34, 22.27], [6.34, 9.2, 22.27], [9.21, 9.22, 23.86], [10.8, 6.34, 23.88], [5.72, 8.57, 24.5], [8.57, 5.72, 24.5], [7.95, 7.95, 25.09], [6.34, 10.8, 25.07], [9.23, 10.83, 26.78], [10.81, 7.95, 26.83], [5.72, 5.72, 27.36], [8.61, 8.61, 27.29], [7.9, 6.48, 27.97], [6.49, 9.31, 27.92], [2.62, 8.56, 43.61], [6.05, 7.41, 43.6], [3.76, 6.27, 41.55], [4.91, 9.7, 41.54], [6.05, 7.41, 39.63], [2.62, 8.56, 39.62], [4.9, 9.7, 37.73], [3.76, 6.27, 37.73], [2.62, 8.56, 35.8], [6.05, 7.41, 35.8], [3.82, 6.27, 33.89], [4.92, 9.7, 33.98], [5.93, 7.62, 31.89], [2.67, 8.52, 32.05], [4.39, 9.81, 29.59], [3.91, 6.17, 30.02], [4.91, 3.99, 43.61], [8.33, 2.84, 43.6], [6.05, 1.7, 41.55], [7.19, 5.13, 41.54], [8.34, 2.84, 39.63], [4.91, 3.99, 39.62], [7.19, 5.13, 37.73], [6.05, 1.7, 37.73], [4.9, 3.99, 35.8], [8.33, 2.84, 35.8], [6.08, 1.7, 33.88], [7.2, 5.12, 33.89], [8.47, 2.56, 32.03], [4.83, 3.93, 32.08], [7.24, 4.91, 30.22], [6.1, 1.59, 29.97], [9.48, 6.27, 43.61], [1.48, 5.12, 43.6], [10.62, 3.99, 41.55], [0.34, 7.41, 41.54], [1.48, 5.13, 39.63], [9.48, 6.27, 39.62], [0.33, 7.41, 37.73], [10.62, 3.99, 37.73], [9.47, 6.27, 35.8], [1.48, 5.13, 35.8], [10.59, 4.04, 33.86], [0.33, 7.46, 33.93], [1.5, 5.2, 32.07], [9.55, 6.38, 32.02], [0.37, 7.47, 29.89], [10.68, 4.13, 30.19], [0.34, 1.7, 43.61], [3.76, 0.55, 43.6], [1.48, 10.84, 41.55], [2.62, 2.84, 41.54], [3.77, 0.56, 39.63], [0.34, 1.7, 39.62], [2.62, 2.84, 37.73], [1.48, 10.84, 37.73], [0.33, 1.7, 35.8], [3.76, 0.56, 35.8], [1.46, 10.83, 33.86], [2.61, 2.82, 33.94], [3.87, 0.45, 32.08], [0.23, 1.68, 32.15], [2.55, 2.7, 30.18], [1.35, 10.86, 30.31], [7.19, 10.84, 43.61], [10.62, 9.7, 43.6], [8.33, 8.56, 41.55], [9.48, 0.56, 41.54], [10.62, 9.7, 39.63], [7.19, 10.84, 39.62], [9.47, 0.56, 37.73], [8.33, 8.56, 37.73], [7.19, 10.84, 35.8], [10.62, 9.7, 35.8], [8.28, 8.55, 33.86], [9.46, 0.51, 34.03], [10.44, 9.82, 31.94], [7.21, 10.84, 31.85], [9.86, 0.89, 29.59], [8.18, 8.51, 30.03]], "relaxed_positions_A": [[3.55, 3.59, 6.8], [5.02, 0.73, 6.79], [11.38, 2.86, 7.47], [2.9, 0.0, 7.48], [2.22, 2.24, 7.9], [0.63, 5.1, 7.9], [3.49, 5.07, 9.62], [5.08, 2.22, 9.62], [0.0, 11.42, 10.23], [2.85, 2.85, 10.23], [2.22, 0.64, 10.84], [0.64, 3.49, 10.84], [3.48, 3.48, 12.44], [5.08, 0.63, 12.44], [0.0, 2.86, 13.07], [2.86, 0.0, 13.07], [2.23, 2.23, 13.7], [0.63, 5.08, 13.7], [3.48, 5.08, 15.3], [5.08, 2.23, 15.3], [0.0, 0.0, 15.93], [2.86, 2.86, 15.93], [2.23, 0.63, 16.56], [0.63, 3.48, 16.56], [3.48, 3.48, 18.16], [5.08, 0.63, 18.16], [0.0, 2.86, 18.78], [2.86, 0.0, 18.78], [2.23, 2.23, 19.41], [0.63, 5.08, 19.41], [3.48, 5.08, 21.01], [5.08, 2.23, 21.01], [0.0, 0.0, 21.64], [2.86, 2.86, 21.64], [2.23, 0.63, 22.27], [0.63, 3.48, 22.27], [3.48, 3.49, 23.86], [5.09, 0.64, 23.86], [11.41, 2.86, 24.48], [2.86, 11.42, 24.48], [2.2, 2.22, 25.07], [0.64, 5.08, 25.1], [3.52, 5.09, 26.78], [5.03, 2.25, 26.76], [0.03, 0.09, 27.32], [2.84, 2.9, 27.28], [2.21, 0.71, 28.01], [0.66, 3.57, 27.97], [3.55, 9.3, 6.8], [5.02, 6.44, 6.79], [11.38, 8.57, 7.47], [2.9, 5.72, 7.48], [2.22, 7.95, 7.9], [0.63, 10.81, 7.9], [3.49, 10.79, 9.62], [5.08, 7.93, 9.62], [0.0, 5.71, 10.23], [2.85, 8.56, 10.23], [2.22, 6.35, 10.84], [0.64, 9.2, 10.84], [3.48, 9.2, 12.44], [5.08, 6.34, 12.44], [0.0, 8.57, 13.07], [2.86, 5.71, 13.07], [2.23, 7.94, 13.7], [0.63, 10.8, 13.7], [3.48, 10.8, 15.3], [5.08, 7.94, 15.3], [0.0, 5.71, 15.93], [2.86, 8.57, 15.93], [2.23, 6.34, 16.56], [0.63, 9.2, 16.56], [3.48, 9.2, 18.16], [5.08, 6.34, 18.16], [0.0, 8.57, 18.78], [2.86, 5.71, 18.78], [2.23, 7.94, 19.41], [0.63, 10.8, 19.41], [3.48, 10.8, 21.01], [5.08, 7.94, 21.01], [0.0, 5.71, 21.64], [2.86, 8.57, 21.64], [2.23, 6.34, 22.27], [0.63, 9.2, 22.27], [3.49, 9.2, 23.88], [5.09, 6.35, 23.88], [0.01, 8.58, 24.49], [2.87, 5.71, 24.49], [2.23, 7.93, 25.12], [0.64, 10.81, 25.08], [3.48, 10.83, 26.8], [5.11, 7.98, 26.85], [0.01, 5.75, 27.36], [2.85, 8.59, 27.37], [2.25, 6.36, 27.97], [0.7, 9.38, 27.95], [9.26, 3.59, 6.8], [10.73, 0.73, 6.79], [5.67, 2.86, 7.47], [8.61, 0.0, 7.48], [7.93, 2.24, 7.9], [6.35, 5.1, 7.9], [9.2, 5.07, 9.62], [10.79, 2.22, 9.62], [5.72, 11.42, 10.23], [8.56, 2.85, 10.23], [7.93, 0.64, 10.84], [6.35, 3.49, 10.84], [9.2, 3.48, 12.44], [10.8, 0.63, 12.44], [5.71, 2.86, 13.07], [8.57, 0.0, 13.07], [7.94, 2.23, 13.7], [6.34, 5.08, 13.7], [9.2, 5.08, 15.3], [10.8, 2.23, 15.3], [5.71, 0.0, 15.93], [8.57, 2.86, 15.93], [7.94, 0.63, 16.56], [6.34, 3.48, 16.56], [9.2, 3.48, 18.16], [10.8, 0.63, 18.16], [5.71, 2.86, 18.78], [8.57, 0.0, 18.78], [7.94, 2.23, 19.41], [6.34, 5.08, 19.41], [9.2, 5.08, 21.01], [10.8, 2.23, 21.01], [5.71, 0.0, 21.64], [8.57, 2.86, 21.64], [7.94, 0.63, 22.27], [6.34, 3.48, 22.27], [9.19, 3.51, 23.88], [10.8, 0.64, 23.86], [5.71, 2.86, 24.5], [8.57, 0.02, 24.49], [7.93, 2.25, 25.13], [6.35, 5.09, 25.13], [9.21, 5.15, 26.85], [10.79, 2.29, 26.8], [5.69, 0.06, 27.32], [8.55, 2.92, 27.38], [7.81, 0.74, 27.89], [6.3, 3.52, 27.96], [9.26, 9.3, 6.8], [10.73, 6.44, 6.79], [5.67, 8.57, 7.47], [8.61, 5.72, 7.48], [7.93, 7.95, 7.9], [6.35, 10.81, 7.9], [9.2, 10.79, 9.62], [10.79, 7.93, 9.62], [5.72, 5.71, 10.23], [8.56, 8.56, 10.23], [7.93, 6.35, 10.84], [6.35, 9.2, 10.84], [9.2, 9.2, 12.44], [10.8, 6.34, 12.44], [5.71, 8.57, 13.07], [8.57, 5.71, 13.07], [7.94, 7.94, 13.7], [6.34, 10.8, 13.7], [9.2, 10.8, 15.3], [10.8, 7.94, 15.3], [5.71, 5.71, 15.93], [8.57, 8.57, 15.93], [7.94, 6.34, 16.56], [6.34, 9.2, 16.56], [9.2, 9.2, 18.16], [10.8, 6.34, 18.16], [5.71, 8.57, 18.78], [8.57, 5.71, 18.78], [7.94, 7.94, 19.41], [6.34, 10.8, 19.41], [9.2, 10.8, 21.01], [10.8, 7.94, 21.01], [5.71, 5.71, 21.64], [8.57, 8.57, 21.64], [7.94, 6.34, 22.27], [6.34, 9.2, 22.27], [9.21, 9.22, 23.87], [10.8, 6.35, 23.88], [5.72, 8.58, 24.5], [8.57, 5.72, 24.51], [7.95, 7.95, 25.1], [6.35, 10.8, 25.09], [9.22, 10.87, 26.78], [10.82, 8.0, 26.82], [5.73, 5.76, 27.38], [8.63, 8.66, 27.3], [7.93, 6.51, 27.98], [6.51, 9.32, 27.94], [2.59, 8.53, 43.69], [6.02, 7.38, 43.69], [3.73, 6.25, 41.64], [4.88, 9.67, 41.63], [6.02, 7.39, 39.71], [2.59, 8.53, 39.71], [4.87, 9.67, 37.82], [3.73, 6.25, 37.82], [2.59, 8.53, 35.88], [6.02, 7.39, 35.88], [3.76, 6.24, 33.92], [4.88, 9.68, 34.01], [5.94, 7.51, 31.92], [2.63, 8.48, 32.07], [4.48, 9.79, 29.68], [3.95, 6.16, 29.94], [4.88, 3.96, 43.69], [8.3, 2.81, 43.69], [6.02, 1.68, 41.64], [7.16, 5.1, 41.63], [8.31, 2.82, 39.71], [4.88, 3.96, 39.71], [7.16, 5.1, 37.82], [6.02, 1.68, 37.82], [4.87, 3.96, 35.88], [8.3, 2.82, 35.88], [6.04, 1.67, 33.94], [7.17, 5.1, 33.93], [8.41, 2.58, 32.03], [4.85, 3.92, 32.11], [7.21, 4.91, 30.19], [6.04, 1.57, 29.89], [9.45, 6.25, 43.69], [1.45, 5.1, 43.69], [10.59, 3.96, 41.64], [0.31, 7.39, 41.63], [1.45, 5.1, 39.71], [9.45, 6.25, 39.71], [0.3, 7.39, 37.82], [10.59, 3.96, 37.82], [9.44, 6.25, 35.88], [1.45, 5.1, 35.88], [10.56, 3.98, 33.91], [0.31, 7.41, 34.01], [1.45, 5.17, 32.09], [9.52, 6.33, 32.03], [0.41, 7.43, 29.88], [10.56, 4.08, 30.0], [0.31, 1.68, 43.69], [3.73, 0.53, 43.69], [1.45, 10.82, 41.64], [2.59, 2.82, 41.63], [3.74, 0.53, 39.71], [0.31, 1.68, 39.71], [2.59, 2.82, 37.82], [1.45, 10.82, 37.82], [0.3, 1.68, 35.88], [3.73, 0.53, 35.88], [1.44, 10.81, 33.86], [2.59, 2.82, 33.99], [3.82, 0.5, 32.11], [0.25, 1.71, 32.13], [2.57, 2.76, 30.16], [1.39, 10.87, 30.28], [7.16, 10.82, 43.69], [10.59, 9.67, 43.69], [8.31, 8.53, 41.64], [9.45, 0.53, 41.63], [10.59, 9.67, 39.71], [7.16, 10.82, 39.71], [9.44, 0.53, 37.82], [8.3, 8.53, 37.82], [7.16, 10.82, 35.88], [10.59, 9.67, 35.88], [8.26, 8.52, 33.89], [9.45, 0.5, 34.04], [10.48, 9.68, 32.0], [7.16, 10.82, 31.88], [9.78, 0.66, 29.71], [8.19, 8.49, 30.01]], "largest_force_eV_per_A": 0.042}, "notes_on_the_results": {"warnings": ["Alone, the slab of PtP₂ has states deep in its gap, as a face that isn't fully reconstructed does. Its bare levels, the dipole and the work may therefore be far from a real surface's, and so may the line-up where the crystals hardly bond."]}, "run_times": ["structure search with the learned potential PET-MAD and D3 (272 atoms): 842 s on 16 vCPUs (Intel Xeon).", "r²SCAN+rVV10 potentials and edges of a bulk crystal in our DFT code (12 atoms): 4 s on 16 vCPUs (AMD EPYC).", "HSE06 band edges of a bulk crystal in our DFT code (12 atoms): 7 s on 16 vCPUs (AMD EPYC).", "r²SCAN+rVV10 relaxation of a slab in our DFT code, 5 runs (80 to 272 atoms): 115 to 2,350 s each on 16 vCPUs (Intel Xeon).", "r²SCAN+rVV10 single point of a slab in our DFT code, 3 runs (192 to 272 atoms): 279 to 1,133 s each on 60 vCPUs (Intel Xeon).", "r²SCAN+rVV10 single point of a slab in our DFT code, 2 runs (80 atoms): 258 to 298 s each on 16 vCPUs (Intel Xeon)."]}